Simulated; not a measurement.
{"formula": "Ra2AcBiO6", "space_group": "R-3", "property": "orbital make-up of the electronic states", "method": {"name": "r²SCAN, with Löwdin's projections of the states", "program": "our DFT code", "known_error": "In our tests on 61 crystals, our DFT code and VASP agreed within 0.05 eV on a centre and 1 point on a share nine times in ten, but another choice of orbitals often changes a share by 10 to 60% of itself, and typically moves a centre by 0.1 eV, or by 0.3 for an early metal's d and 0.7 for a metal's p."}, "notes": ["Our DFT code projects the states on free atoms' orbitals, made orthogonal by Löwdin's method, and our own script averages over energy, so counts and shares are approximate.", "A shell's centre is the mean energy of the middle 80% of its filled states, over all its element's atoms, and its marks are the means around their 10% and 90% points. Its count includes its share of the bonds, so a formally empty shell has one too.", "What a shell has below the lowest energy that is counted, as in the 2s bands of N, O and F, is left out, so its count can be short.", "Energies are from the valence-band top, and states are counted down to −12 eV, or −17 for Bi 6s. A shell may have gaps between its marks, so its centre is a mean and needn't be a level. Weight in a distant band can pull a mark far out, and the centre too.", "The shares of the highest filled and the lowest empty state are means over any states that are degenerate with them. Those within 0.3 eV can differ, since a flatter band nearby can outweigh that state.", "The rest of the states lies in shells that aren't named, such as most elements' outer s, or in no orbital, as between the atoms. Most metals' empty p shells aren't projected on, so their neighbours' counts and shares take in part of that weight.", "The empty d shell of Ra is projected on for the shares, and not for the counts.", "The d shells of Ra and Ac are wide enough to take in part of the neighbours' states, so their weight in the filled states can be too high.", "The f shell of Ac is empty in the free atom, so its count is mixed in from other states, and its weight in the filled states depends much on the projection.", "These states are calculated without spin–orbit coupling, which would split Bi 6p.", "The remaining notes are on the crystal's structure and ground state.", "Nearly all the compounds of Ra from which the hull is built are copies of like elements' compounds, so a missing competing phase is likelier than usual.", "The gap in r²SCAN is typically 20 to 30% too narrow, by our tests.", "With spin–orbit coupling a gap in r²SCAN is usually too narrow, so it needn't be nearer the real one than the gap without."], "values": {"filled_shells": {"Bi 6s": {"electrons_per_atom": 1.0, "centre_eV": -7.85, "lower_mark_eV": -10.3, "upper_mark_eV": -7.5}, "Bi 6p": {"electrons_per_atom": 1.2, "centre_eV": -3.29, "lower_mark_eV": -5.5, "upper_mark_eV": -2.5}, "Ac 6d": {"electrons_per_atom": 1.3, "centre_eV": -2.19, "lower_mark_eV": -7.4, "upper_mark_eV": -0.9}, "Ac 5f": {"electrons_per_atom": 0.6, "centre_eV": -1.61, "lower_mark_eV": -7.4, "upper_mark_eV": -0.5}, "O 2p": {"electrons_per_atom": 5.0, "centre_eV": -1.31, "lower_mark_eV": -3.9, "upper_mark_eV": -0.3}}, "shares_within_0.3_eV_of_the_valence_band_top_percent": {"O 2p": 91, "Ra 6d": 1, "Ac 5f": 1, "the rest": 6}, "shares_within_0.3_eV_of_the_conduction_band_bottom_percent": {"O 2p": 46, "Bi 6s": 28, "Ac 6d": 9, "Ra 6d": 1, "Ac 5f": 1, "the rest": 15}, "shares_of_the_highest_filled_state_percent": {"O 2p": 88, "Ac 5f": 1, "Ra 6d": 1, "the rest": 9}, "shares_of_the_lowest_empty_state_percent": {"O 2p": 40, "Bi 6s": 20, "the rest": 39}}, "structure": {"cell": {"a": 6.404, "c": 15.426}, "sites": [["Ra", "6c", 0, 0, 0.2475], ["Bi", "3a", 0, 0, 0], ["Ac", "3b", 0, 0, 0.5], ["O", "18f", 0.0275, 0.4583, 0.7456]], "relaxed_in": "r²SCAN", "starting_structure": "a guess, made by putting other elements into another crystal's structure, with its cell estimated from like compounds, by learned potentials and a fit to DFT's volumes"}, "ground_state": {"method": "r²SCAN", "program": "our DFT code", "energy_above_hull_meV_per_atom": 0, "magnetic_order": "none"}, "run_times": {"this_property": ["Our DFT code, r²SCAN single point with density of states, 2 runs (10 atoms, 5×5×5 k-mesh, 11×11×11 k-mesh for the density of states): 19 to 20 s each on 16 vCPUs (AMD EPYC).", "Of these, the runs added for the analysis of the shells (methods run: r²SCAN) used 5.3 vCPU-minutes.", "Of these, the runs added for the analysis of the band edges (methods run: r²SCAN) used 5.1 vCPU-minutes.", "A calculation may also rest on runs that weren't added for it."]}}